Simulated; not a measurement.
{"material": "Im-3m Fe(100) on C2/c Ba₂ZnO₃(001)", "family": "metals on semiconductors and insulators", "design": {"substrate": "Ba2ZnO3", "film": "Fe", "fit": 1}, "method": "One abrupt interface between two stoichiometric slabs in vacuum, at 0 K, with the film strained to the substrate. Indices are on the axes of each space group's standard setting. Each crystal was relaxed beforehand in r²SCAN+rVV10 in VASP. The learned potential PET-MAD ranked its faces and endings, and with D3 chose the arrangement, and but for magnetic metals and some other magnets set the film's thinning and inner displacements and each slab's far face, which DFT holds as they are. r²SCAN+rVV10 in our DFT code (PAW, 480 eV, dipole correction) relaxed up to 6 Å on each side of the interface, and the same atoms of each slab alone, for up to three pairs of endings. The values are those of the pair with the highest work of separation less the cost of its two cuts, which is the potential's less what the bare slabs gain in DFT. Band edges are those of the unstrained bulk crystals in HSE06, plus any spin–orbit shift from r²SCAN in VASP, lined up by the atoms' potentials in each slab's middle, and followed to the interface along any field there.", "check_against_measurements": {"summary": "The barriers were compared with published measurements on 249 pairs, whatever face was measured and with a pair's two barriers related by its measured gap, and were 0.45 eV off for electrons and 0.53 for holes (root mean square), with the largest misses on wide gaps. Their differences between two substrates under one metal beat predicting none, though for electrons only narrowly without the gaps of over 5 eV, but those between two metals on one substrate didn't: they were 0.44 eV off against 0.38, though 70% of those measured at 0.2 eV or more had the right sign. The works were compared with those of 62 pairs, mostly from liquid drops on ceramics or glass and then raised by 28% (the median by which the solid metals' calculated surface energies exceed their liquids' measured surface tensions), and were 0.76 J/m² too high on average, most of all on nitrides, SiC and diamond, and their differences were worse than predicting none (1.04 against 0.54 J/m²). The dipole is unchecked. Where two metals' barriers were calculated to differ by 0.65 eV or more, the measured difference was typically a third of that, so a ranking of metals is the calculation's, and may not hold in real contacts. The 25 electron barriers that were calculated at 0.6 eV or less, with 1.5 eV or more for holes, were 0.5 eV too low on average. About a fifth of the library was added after this comparison: most of its magnets, ordered alloys and semimetals, every crystal of over 24 atoms, and those with Pr, Nd or a noble gas. Eleven electron barriers with those metals, seven of them Cr's, were then 0.77 eV off, or 0.43 without Cr on BN, which was 2.2 eV too low. Three more were stopped unfinished.", "properties": {"electron barrier": {"bar": "missed, with an error in a change of substrate of 0.63 eV, against a bar of 0.40 and 1.31 for predicting no change", "least_change_taken_as_resolved": "0.65 eV"}, "hole barrier": {"bar": "missed, with an error in a change of substrate of 0.80 eV, against a bar of 0.40 and 1.71 for predicting no change", "least_change_taken_as_resolved": "0.8 eV"}}, "failed": {"a barrier's change between two metals on one substrate": "an error of 0.44 eV, against a bar of 0.40 and 0.38 for predicting no change", "work of separation": "an error in a change of 1.04 J/m², against a bar of 0.45 and 0.54 for predicting no change"}}, "known_limit": "Against measurements of liquid metals on crystals with a gap, this method's works of separation did worse than predicting no change. They are those of ideal, clean faces, and can be many times the measured ones, above all on diamond, SiC and nitrides. Our DFT code often warns that a k-mesh, which is shifted off Γ, lacks the crystal's symmetry. For 107 bulk crystals with that warning, the HSE06 gaps were within 0.1 eV of VASP's. Its effect on the slabs is untested.", "warnings": ["Nothing tests how far the two crystals would react in time, or whether this interface could be grown. Other faces, endings or oxygen contents can give very different values."], "substrate": {"formula": "Ba2ZnO3", "space_group": "C2/c", "lattice_lengths_A": [5.803, 11.328, 12.557], "face": "(001)", "cells_in_the_ending": 1, "outer_planes_before_relaxing": "O, Ba at 0.5 Å, BaO at 1.4 Å, Zn at 1.6 Å", "on_the_relaxed_bare_face": "each element's outermost atom lies at a depth of 0.0 Å for O, 0.3 Å for Ba and 1.3 Å for Zn", "hse06_gap_eV": 4.47, "r2scan_rvv10_gap_without_spin_orbit_coupling_eV": 3.44, "spin_orbit_coupling_included": true, "bare_ionisation_energy_eV": 5.2, "bare_electron_affinity_eV": 0.73}, "film": {"formula": "Fe", "space_group": "Im-3m", "lattice_lengths_A": [2.855, 2.855, 2.855], "face": "(100)", "cells_in_the_ending": 1, "outer_planes_before_relaxing": "Fe, Fe at 1.4 Å, Fe at 2.9 Å", "note": "The lattice lengths are the unstrained crystal's, and the bare levels the strained film's.", "bare_work_function_eV": 3.81}, "fit": "4 cells of Fe(100) on 1 of Ba₂ZnO₃(001), with [010] along [100], in 32.9 Å² and 72 atoms; the film is strained by +1.6% and −0.8% in the plane and −0.4% along its normal", "values": {"electron_barrier_eV": 1.15, "hole_barrier_eV": 3.32, "work_of_separation_J_per_m2": 1.19, "shortest_distance_across_A": 1.9, "interface_dipole_eV": 1.93}, "standard_errors": {}, "definitions": {"electron_barrier_eV": "The substrate's conduction edge less the Fermi level.", "hole_barrier_eV": "The Fermi level less the substrate's valence edge.", "work_of_separation_J_per_m2": "The energy to part the interface into two relaxed slabs, with the film still strained.", "shortest_distance_across_A": "The shortest distance between an atom of the substrate and one of the film.", "interface_dipole_eV": "How far joining raises the film's levels against the substrate's, from where a common vacuum level puts them."}, "search": ["the learned potential PET-MAD, with D3's dispersion, relaxed 32 placings, and has a work of separation of 1.59 J/m² for this one", "Ba₂ZnO₃ ends, before relaxing and in one cell of its face, in O, Ba at 0.5 Å, BaO at 1.4 Å, Zn at 1.6 Å", "the potential has no spin, and was given Cr in place of Fe", "in the search, ferromagnetic Fe kept its bulk's structure throughout"], "other_endings": [], "bonding": "shortest distance across 1.90 Å (Fe–O, the film's atom first); contacts within 1.17 times their covalent radii and 0.7 Å of both atoms' shortest: Fe–O 3.0 per nm² at 1.90 Å, Fe–Ba 6.1 per nm² at 2.90–3.66 Å", "structure": {"cell_A": [[5.803, 0.0, 0.0], [2.901, 5.664, 0.0], [0.0, 0.0, 44.8]], "symbols": "O Ba O Ba Zn O O Zn Ba O Ba O O Ba O Ba Zn O O Zn Ba O Ba O O Ba O Ba Zn O O Zn Ba O Ba O Fe Fe Fe Fe Fe Fe Fe Fe Fe Fe Fe Fe Fe Fe Fe Fe Fe Fe Fe Fe Fe Fe Fe Fe Fe Fe Fe Fe Fe Fe Fe Fe Fe Fe Fe Fe", "substrate_atoms": 36, "positions_from_the_learned_potential_A": [[6.51, 4.36, 6.95], [3.18, 4.28, 7.27], [2.92, 1.95, 8.12], [6.13, 2.32, 8.33], [3.25, 0.02, 8.29], [7.81, 5.61, 9.41], [4.86, 4.57, 9.45], [3.6, 5.65, 10.53], [3.59, 2.31, 10.72], [6.76, 1.92, 10.93], [6.49, 4.48, 11.64], [3.44, 4.55, 12.17], [3.75, 1.12, 13.04], [0.7, 1.18, 13.55], [6.2, 3.73, 14.27], [3.6, 3.34, 14.52], [6.5, 5.64, 14.65], [8.14, 5.63, 15.74], [2.33, 1.08, 15.74], [3.97, 5.64, 16.82], [6.86, 3.34, 16.96], [4.26, 3.73, 17.21], [3.96, 1.18, 17.93], [0.92, 1.12, 18.44], [7.03, 4.55, 19.3], [3.96, 4.46, 19.79], [3.72, 1.92, 20.59], [6.86, 2.29, 20.71], [6.86, 5.66, 20.91], [8.45, 5.65, 22.12], [5.54, 4.61, 22.0], [1.41, 0.11, 23.16], [4.27, 2.31, 23.2], [1.75, 1.98, 23.33], [7.12, 4.35, 23.98], [4.5, 4.52, 24.7], [1.76, 1.7, 37.85], [3.21, 3.12, 36.42], [1.76, 1.7, 35.0], [3.21, 3.12, 33.58], [1.76, 1.7, 32.16], [3.21, 3.12, 30.74], [1.76, 1.7, 29.32], [3.21, 3.12, 27.9], [1.76, 1.7, 26.48], [4.66, 1.7, 37.85], [6.11, 3.12, 36.42], [4.66, 1.7, 35.0], [6.11, 3.12, 33.58], [4.66, 1.7, 32.16], [6.11, 3.12, 30.74], [4.66, 1.7, 29.32], [6.11, 3.12, 27.9], [4.66, 1.7, 26.48], [4.66, 4.54, 37.85], [3.21, 0.29, 36.42], [4.66, 4.54, 35.0], [3.21, 0.29, 33.58], [4.66, 4.54, 32.16], [3.21, 0.29, 30.74], [4.66, 4.54, 29.32], [3.21, 0.29, 27.9], [4.66, 4.54, 26.48], [7.56, 4.54, 37.85], [0.31, 0.29, 36.42], [7.56, 4.54, 35.0], [0.31, 0.29, 33.58], [7.56, 4.54, 32.16], [0.31, 0.29, 30.74], [7.56, 4.54, 29.32], [0.31, 0.29, 27.9], [7.56, 4.54, 26.48]], "relaxed_positions_A": [[6.51, 4.36, 6.95], [3.18, 4.28, 7.27], [2.92, 1.95, 8.12], [6.13, 2.32, 8.33], [3.25, 0.02, 8.29], [7.81, 5.61, 9.41], [4.86, 4.57, 9.45], [3.6, 5.65, 10.53], [3.59, 2.31, 10.72], [6.76, 1.92, 10.93], [6.49, 4.48, 11.64], [3.44, 4.55, 12.17], [3.75, 1.12, 13.04], [0.7, 1.18, 13.55], [6.2, 3.73, 14.27], [3.6, 3.34, 14.52], [6.5, 5.64, 14.65], [8.14, 5.63, 15.74], [2.33, 1.08, 15.74], [3.97, 5.64, 16.82], [6.86, 3.34, 16.96], [4.26, 3.73, 17.21], [3.96, 1.18, 17.93], [0.92, 1.12, 18.44], [7.03, 4.55, 19.3], [3.96, 4.49, 19.83], [3.73, 1.93, 20.54], [6.85, 2.32, 20.74], [6.85, 5.68, 20.93], [8.44, 5.65, 22.1], [5.56, 4.6, 21.99], [1.42, 0.1, 23.16], [4.29, 2.3, 23.22], [1.75, 2.0, 23.25], [7.17, 4.33, 24.09], [4.29, 4.48, 24.61], [1.47, 1.74, 38.08], [2.92, 3.15, 36.66], [1.47, 1.74, 35.24], [2.92, 3.15, 33.82], [1.47, 1.74, 32.4], [2.92, 3.15, 30.98], [1.47, 1.76, 29.57], [2.94, 3.14, 28.12], [1.46, 1.74, 26.76], [4.37, 1.74, 38.08], [5.82, 3.15, 36.66], [4.37, 1.74, 35.24], [5.82, 3.15, 33.82], [4.37, 1.74, 32.4], [5.81, 3.15, 30.98], [4.37, 1.73, 29.56], [5.79, 3.15, 28.11], [4.37, 1.66, 26.82], [4.37, 4.57, 38.08], [2.92, 0.32, 36.66], [4.37, 4.57, 35.24], [2.92, 0.32, 33.82], [4.37, 4.57, 32.4], [2.91, 0.32, 30.98], [4.37, 4.56, 29.56], [2.87, 0.32, 28.13], [4.34, 4.56, 26.51], [7.27, 4.57, 38.08], [0.02, 0.32, 36.66], [7.27, 4.57, 35.24], [0.02, 0.32, 33.82], [7.27, 4.57, 32.4], [0.02, 0.32, 30.98], [7.27, 4.57, 29.57], [0.06, 0.33, 28.14], [7.29, 4.61, 26.98]], "largest_force_eV_per_A": 0.078}, "run_times": ["structure search with the learned potential PET-MAD and D3 (72 atoms): 100 s on 16 vCPUs (Intel Xeon).", "r²SCAN+rVV10 potentials and edges of a bulk crystal in our DFT code (24 atoms): 14 s on 16 vCPUs (AMD EPYC).", "HSE06 band edges of a bulk crystal in our DFT code (24 atoms): 9 s on 60 vCPUs (AMD EPYC).", "r²SCAN+rVV10 relaxation of a slab in our DFT code, 4 runs (36 to 72 atoms): 36 to 2,389 s each on 16 vCPUs (AMD EPYC, Intel Xeon).", "r²SCAN+rVV10 single point of a slab in our DFT code, 3 runs (36 to 72 atoms): 39 to 438 s each on 16 vCPUs (AMD EPYC, Intel Xeon)."]}